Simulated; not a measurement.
{"material": "P6₃/mmc Ti₂GaN(0001) on F-43m ZnSe(111)A", "family": "metals on semiconductors and insulators", "design": {"substrate": "ZnSe", "film": "Ti2GaN", "fit": 1}, "method": "One abrupt interface between two stoichiometric slabs in vacuum, at 0 K, with the film strained to the substrate. Indices are on the axes of each space group's standard setting. Each crystal was relaxed beforehand in r²SCAN+rVV10 in VASP. The learned potential PET-MAD ranked its faces and endings, and with D3 chose the arrangement, and but for magnetic metals and some other magnets set the film's thinning and inner displacements and each slab's far face, which DFT holds as they are. r²SCAN+rVV10 in our DFT code (PAW, 480 eV, dipole correction) relaxed up to 6 Å on each side of the interface, and the same atoms of each slab alone, for up to three pairs of endings. The values are those of the pair with the highest work of separation less the cost of its two cuts, which is the potential's less what the bare slabs gain in DFT. Band edges are those of the unstrained bulk crystals in HSE06, plus any spin–orbit shift from r²SCAN in VASP, lined up by the atoms' potentials in each slab's middle, and followed to the interface along any field there.", "check_against_measurements": {"summary": "The barriers were compared with published measurements on 249 pairs, whatever face was measured and with a pair's two barriers related by its measured gap, and were 0.45 eV off for electrons and 0.53 for holes (root mean square), with the largest misses on wide gaps. Their differences between two substrates under one metal beat predicting none, though for electrons only narrowly without the gaps of over 5 eV, but those between two metals on one substrate didn't: they were 0.44 eV off against 0.38, though 70% of those measured at 0.2 eV or more had the right sign. The works were compared with those of 62 pairs, mostly from liquid drops on ceramics or glass and then raised by 28% (the median by which the solid metals' calculated surface energies exceed their liquids' measured surface tensions), and were 0.76 J/m² too high on average, most of all on nitrides, SiC and diamond, and their differences were worse than predicting none (1.04 against 0.54 J/m²). The dipole is unchecked. Where two metals' barriers were calculated to differ by 0.65 eV or more, the measured difference was typically a third of that, so a ranking of metals is the calculation's, and may not hold in real contacts. The 25 electron barriers that were calculated at 0.6 eV or less, with 1.5 eV or more for holes, were 0.5 eV too low on average. About a fifth of the library was added after this comparison: most of its magnets, ordered alloys and semimetals, every crystal of over 24 atoms, and those with Pr, Nd or a noble gas. Eleven electron barriers with those metals, seven of them Cr's, were then 0.77 eV off, or 0.43 without Cr on BN, which was 2.2 eV too low. Three more were stopped unfinished.", "properties": {"electron barrier": {"bar": "missed, with an error in a change of substrate of 0.63 eV, against a bar of 0.40 and 1.31 for predicting no change", "least_change_taken_as_resolved": "0.65 eV"}, "hole barrier": {"bar": "missed, with an error in a change of substrate of 0.80 eV, against a bar of 0.40 and 1.71 for predicting no change", "least_change_taken_as_resolved": "0.8 eV"}}, "failed": {"a barrier's change between two metals on one substrate": "an error of 0.44 eV, against a bar of 0.40 and 0.38 for predicting no change", "work of separation": "an error in a change of 1.04 J/m², against a bar of 0.45 and 0.54 for predicting no change"}}, "known_limit": "Against measurements of liquid metals on crystals with a gap, this method's works of separation did worse than predicting no change. They are those of ideal, clean faces, and can be many times the measured ones, above all on diamond, SiC and nitrides. Our DFT code often warns that a k-mesh, which is shifted off Γ, lacks the crystal's symmetry. For 107 bulk crystals with that warning, the HSE06 gaps were within 0.1 eV of VASP's. Its effect on the slabs is untested.", "warnings": ["Nothing tests how far the two crystals would react in time, or whether this interface could be grown. Other faces, endings or oxygen contents can give very different values."], "caution": "Some of these results are doubtful; see the notes after them.", "substrate": {"formula": "ZnSe", "space_group": "F-43m", "lattice_lengths_A": [5.645, 5.645, 5.645], "face": "(111)A", "cells_in_the_ending": 4, "outer_planes_before_relaxing": "Zn₃, Se₄ at 0.8 Å", "on_the_relaxed_bare_face": "each element's outermost atom lies at a depth of 0.0 Å for Zn and 0.1 Å for Se", "hse06_gap_eV": 2.34, "r2scan_rvv10_gap_without_spin_orbit_coupling_eV": 1.87, "spin_orbit_coupling_included": true, "bare_ionisation_energy_eV": 5.51, "bare_electron_affinity_eV": 3.17}, "film": {"formula": "Ti2GaN", "space_group": "P6_3/mmc", "lattice_lengths_A": [2.993, 2.993, 13.243], "face": "(0001)", "cells_in_the_ending": 1, "outer_planes_before_relaxing": "Ti, N at 1.2 Å, Ti at 2.3 Å", "on_the_relaxed_bare_face": "each element's outermost atom lies at a depth of 0.0 Å for Ti, 1.1 Å for N and 4.4 Å for Ga", "note": "The lattice lengths are the unstrained crystal's, and the bare levels the strained film's.", "bare_work_function_eV": 4.88}, "fit": "7 cells of Ti₂GaN(0001) on 4 of ZnSe(111)A, with [41-50] along [10-1], in 55.2 Å² and 112 atoms; the film is strained by +0.8% and +0.8% in the plane and −0.4% along its normal", "values": {"electron_barrier_eV": 0.17, "hole_barrier_eV": 2.17, "work_of_separation_J_per_m2": 2.4, "shortest_distance_across_A": 2.5, "interface_dipole_eV": 1.54}, "standard_errors": {"electron_barrier_eV": 0.2, "hole_barrier_eV": 0.2, "interface_dipole_eV": 0.2}, "definitions": {"electron_barrier_eV": "The substrate's conduction edge less the Fermi level.", "hole_barrier_eV": "The Fermi level less the substrate's valence edge.", "work_of_separation_J_per_m2": "The energy to part the interface into two relaxed slabs, with the film still strained.", "shortest_distance_across_A": "The shortest distance between an atom of the substrate and one of the film.", "interface_dipole_eV": "How far joining raises the film's levels against the substrate's, from where a common vacuum level puts them.", "standard_errors": "Rough allowances for tied endings, a field in a slab, charge in r²SCAN's bands or a semimetal's gap on the k-mesh. They aren't statistical, and leave out the method's own error."}, "search": ["the learned potential PET-MAD, with D3's dispersion, relaxed 64 placings of 4 pairs of endings, and has a work of separation of 2.95 J/m² for this one", "ZnSe(111)A is made neutral by a partly filled outer plane, and ends, before relaxing and in 4 cells of its face, in Zn₃, Se₄ at 0.8 Å", "Ti₂GaN ends, before relaxing and in one cell of its face, in Ti, N at 1.2 Å, Ti at 2.3 Å"], "other_endings": ["in the same DFT with ZnSe ending in Se, Zn₄ at 2.4 Å, which ranks 0.47 J/m² behind: electron barrier 1.51 eV, hole barrier 0.83 eV, dipole −0.64 eV and work of separation 2.07 J/m², with a bare ionisation energy of 6.35 eV for ZnSe and Ti–Se nearest across (its joined cell's furthest atom, of Se, moved 2.04 Å; less sure, for a rearranged joined cell and a rearranged bare slab)"], "bonding": "shortest distance across 2.50 Å (Ti–Se, the film's atom first); contacts within 1.17 times their covalent radii and 0.7 Å of both atoms' shortest: Ti–Se 21.7 per nm² at 2.50–2.71 Å, Ti–Zn 16.3 per nm² at 2.68–2.96 Å", "structure": {"cell_A": [[7.983, 0.0, 0.0], [-3.991, 6.913, 0.0], [0.0, 0.0, 48.0]], "symbols": "Zn Se Se Se Se Zn Zn Zn Zn Se Se Se Se Zn Zn Zn Zn Se Se Se Se Zn Zn Zn Zn Se Se Se Se Zn Zn Zn Zn Se Se Se Se Zn Zn Zn Zn Se Se Se Se Zn Zn Zn Zn Se Se Se Se Zn Zn Zn Ga Ti N Ti Ga Ti N Ti Ga Ti N Ti Ga Ti N Ti Ga Ti N Ti Ga Ti N Ti Ga Ti N Ti Ga Ti N Ti Ga Ti N Ti Ga Ti N Ti Ga Ti N Ti Ga Ti N Ti Ga Ti N Ti Ga Ti N Ti", "substrate_atoms": 56, "positions_from_the_learned_potential_A": [[5.97, 1.14, 7.33], [2.01, 5.81, 8.13], [4.04, 2.28, 8.12], [-1.99, 5.76, 8.0], [-0.06, 2.27, 8.09], [-3.84, 6.83, 9.05], [-1.99, 3.61, 9.04], [-0.13, 6.83, 9.05], [1.98, 3.44, 8.86], [-3.99, 6.91, 11.47], [-2.0, 3.46, 11.47], [-0.0, 6.91, 11.47], [1.99, 3.45, 11.34], [2.0, 1.15, 12.24], [-0.0, 4.61, 12.24], [5.99, 1.15, 12.24], [3.99, 4.61, 12.24], [2.0, 1.15, 14.69], [-0.0, 4.61, 14.69], [5.99, 1.15, 14.69], [3.99, 4.61, 14.69], [3.99, 2.3, 15.5], [2.0, 5.76, 15.5], [0.0, 2.3, 15.5], [-2.0, 5.76, 15.5], [3.99, 2.3, 17.95], [2.0, 5.76, 17.95], [0.0, 2.3, 17.95], [-2.0, 5.76, 17.95], [-2.0, 3.46, 18.76], [-0.0, 0.0, 18.76], [2.0, 3.46, 18.76], [3.99, -0.0, 18.76], [-2.0, 3.46, 21.21], [-0.0, 0.0, 21.21], [2.0, 3.46, 21.21], [3.99, -0.0, 21.21], [0.0, 4.61, 22.02], [2.0, 1.15, 22.02], [3.99, 4.61, 22.02], [5.99, 1.15, 22.02], [0.02, 4.53, 24.96], [2.03, 1.2, 24.49], [4.05, 4.65, 24.41], [5.87, 1.08, 24.45], [2.13, 5.74, 25.36], [4.02, 2.42, 25.49], [-2.03, 5.85, 25.27], [-0.09, 2.07, 25.25], [2.78, 5.08, 27.82], [4.6, 0.32, 27.85], [-2.22, 6.07, 27.79], [-0.43, 1.51, 27.74], [5.05, 3.17, 27.61], [0.02, 4.29, 27.59], [2.65, 2.26, 27.61], [5.2, 3.24, 40.67], [3.48, 3.57, 38.52], [4.62, 4.89, 37.38], [5.19, 3.24, 36.23], [3.48, 3.58, 34.1], [5.19, 3.25, 31.98], [4.61, 4.91, 30.82], [3.47, 3.58, 29.77], [2.34, 2.26, 40.67], [0.63, 2.58, 38.52], [1.77, 3.9, 37.38], [2.33, 2.25, 36.23], [0.62, 2.59, 34.1], [2.33, 2.25, 31.98], [1.76, 3.91, 30.86], [0.65, 2.6, 29.7], [4.63, 0.28, 40.67], [2.91, 0.61, 38.52], [4.05, 1.93, 37.38], [4.62, 0.28, 36.23], [2.91, 0.61, 34.1], [4.62, 0.28, 31.97], [4.05, 1.92, 30.85], [2.91, 0.59, 29.68], [-0.51, 1.27, 40.67], [5.76, 1.6, 38.52], [-1.09, 2.91, 37.38], [-0.52, 1.27, 36.23], [5.76, 1.6, 34.1], [-0.51, 1.27, 31.95], [-1.08, 2.92, 30.83], [5.77, 1.61, 29.67], [-2.22, 6.21, 40.67], [4.05, 6.53, 38.52], [1.2, 0.94, 37.38], [-2.23, 6.2, 36.23], [4.05, 6.54, 34.1], [-2.24, 6.21, 31.95], [1.19, 0.94, 30.8], [4.03, 6.54, 29.59], [0.06, 4.23, 40.67], [-1.65, 4.56, 38.52], [-0.52, 5.88, 37.38], [0.05, 4.23, 36.23], [-1.66, 4.56, 34.1], [0.05, 4.23, 31.97], [-0.52, 5.88, 30.84], [-1.67, 4.55, 29.71], [2.91, 5.22, 40.67], [1.2, 5.55, 38.52], [2.34, 6.86, 37.38], [2.9, 5.22, 36.23], [1.2, 5.55, 34.1], [2.91, 5.24, 31.96], [2.34, 6.88, 30.81], [1.18, 5.56, 29.7]], "relaxed_positions_A": [[5.97, 1.14, 7.33], [2.01, 5.81, 8.13], [4.04, 2.28, 8.12], [-1.99, 5.76, 8.0], [-0.06, 2.27, 8.09], [-3.84, 6.83, 9.05], [-1.99, 3.61, 9.04], [-0.13, 6.83, 9.05], [1.98, 3.44, 8.86], [-3.99, 6.91, 11.47], [-2.0, 3.46, 11.47], [-0.0, 6.91, 11.47], [1.99, 3.45, 11.34], [2.0, 1.15, 12.24], [0.0, 4.61, 12.24], [5.99, 1.15, 12.24], [3.99, 4.61, 12.24], [2.0, 1.15, 14.69], [0.0, 4.61, 14.69], [5.99, 1.15, 14.69], [3.99, 4.61, 14.69], [3.99, 2.3, 15.5], [2.0, 5.76, 15.5], [0.0, 2.3, 15.5], [-2.0, 5.76, 15.5], [3.99, 2.3, 17.95], [2.0, 5.76, 17.95], [0.0, 2.3, 17.95], [-2.0, 5.76, 17.95], [-2.0, 3.46, 18.76], [0.0, 0.0, 18.76], [2.0, 3.46, 18.76], [3.99, 0.0, 18.76], [-2.0, 3.46, 21.21], [0.0, 0.0, 21.21], [2.0, 3.46, 21.21], [3.99, 0.0, 21.21], [0.0, 4.61, 22.02], [2.0, 1.15, 22.02], [3.99, 4.61, 22.02], [5.99, 1.15, 22.02], [0.01, 4.54, 24.8], [2.04, 1.23, 24.46], [4.06, 4.66, 24.39], [5.87, 1.08, 24.43], [2.12, 5.74, 25.36], [4.04, 2.42, 25.5], [-2.02, 5.88, 25.26], [-0.09, 2.08, 25.24], [2.75, 5.04, 27.8], [4.6, 0.33, 27.86], [-2.23, 6.01, 27.75], [-0.39, 1.54, 27.7], [5.07, 3.2, 27.63], [0.01, 4.3, 27.64], [2.68, 2.23, 27.6], [5.19, 3.26, 40.71], [3.47, 3.58, 38.56], [4.61, 4.9, 37.41], [5.18, 3.25, 36.27], [3.47, 3.59, 34.14], [5.2, 3.25, 32.0], [4.61, 4.91, 30.86], [3.45, 3.57, 29.8], [2.34, 2.27, 40.71], [0.62, 2.6, 38.56], [1.76, 3.91, 37.41], [2.33, 2.27, 36.27], [0.62, 2.6, 34.14], [2.33, 2.25, 32.0], [1.75, 3.91, 30.88], [0.64, 2.59, 29.72], [4.62, 0.29, 40.71], [2.9, 0.62, 38.56], [4.04, 1.94, 37.41], [4.61, 0.29, 36.27], [2.9, 0.63, 34.14], [4.6, 0.31, 31.99], [4.05, 1.93, 30.86], [2.91, 0.57, 29.69], [-0.51, 1.28, 40.71], [5.75, 1.61, 38.56], [-1.09, 2.92, 37.41], [-0.52, 1.28, 36.27], [5.75, 1.61, 34.14], [-0.52, 1.28, 31.97], [-1.08, 2.93, 30.85], [5.78, 1.61, 29.68], [-2.22, 6.22, 40.71], [4.04, 6.55, 38.56], [1.19, 0.95, 37.41], [-2.23, 6.22, 36.27], [4.04, 6.55, 34.14], [-2.25, 6.22, 31.97], [1.19, 0.94, 30.83], [4.03, 6.54, 29.57], [0.06, 4.24, 40.71], [-1.66, 4.57, 38.56], [-0.52, 5.89, 37.41], [0.05, 4.24, 36.27], [-1.66, 4.58, 34.14], [0.06, 4.25, 32.0], [-0.53, 5.88, 30.87], [-1.67, 4.56, 29.75], [2.91, 5.23, 40.71], [1.19, 5.56, 38.56], [2.33, 6.88, 37.41], [2.9, 5.23, 36.27], [1.19, 5.56, 34.14], [2.91, 5.25, 31.98], [2.34, 6.88, 30.84], [1.19, 5.57, 29.72]], "largest_force_eV_per_A": 0.026}, "notes_on_the_results": {"warnings": ["ZnSe's bare levels, and so the dipole, are those of its partly filled plane, and may be far from a real surface's. So may the line-up, where the crystals hardly bond.", "The Fermi level has reached r²SCAN's own conduction band, whose carriers hold it back, so the barriers are less sure. The edges are read just behind the relaxed atoms.", "The joined cell has rearranged, moving an atom of Zn in ZnSe by 2.8 Å, and another search could end elsewhere."]}, "run_times": ["structure search with the learned potential PET-MAD and D3 (112 atoms): 302 s on 16 vCPUs (AMD EPYC).", "r²SCAN+rVV10 potentials and edges of a bulk crystal in our DFT code (2 atoms): 5 s on 16 vCPUs (Intel Xeon).", "HSE06 band edges of a bulk crystal in our DFT code (2 atoms): 6 s on 16 vCPUs (AMD EPYC).", "r²SCAN+rVV10 relaxation of a slab in our DFT code, 5 runs (56 to 112 atoms): 28 to 378 s each on 16 vCPUs (AMD EPYC, Intel Xeon).", "r²SCAN+rVV10 single point of a slab in our DFT code, 2 runs (112 atoms): 321 to 324 s each on 60 vCPUs (Intel Xeon).", "r²SCAN+rVV10 single point of a slab in our DFT code, 3 runs (56 atoms): 106 to 202 s each on 16 vCPUs (AMD EPYC, Intel Xeon)."]}